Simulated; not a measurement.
{"reaction": "TaBr5 + GeH4 → TaHBr4 + GeH3Br", "what": "Exchange of ligands in the gas: Br on Ta changes places with H on the Ge of GeH4.", "about": "One reaction of two uncharged molecules in the gas. The first is a precursor for atomic layer or chemical vapour deposition, a fragment of one or the product of its earlier exchanges, and the other a co-reactant, etchant, by-product or radical that it may meet. Such reactions run where doses overlap, and are only analogues of those on a surface. The reaction was listed by rule, so the same pair may react faster in another way, and its molecules may never have been made. Each is taken as a monomer, though some, such as BH3 and many of Al's, dimerise. Formulas show which atoms are joined, and no multiple bonds.", "method": {"program": "PySCF 2.15.1, in Gaussian basis sets with density fitting. Elements beyond Kr have scalar-relativistic core potentials, and lighter ones no relativity.", "search": "The learned potential OrbMol-v2 searched each molecule's shapes, conformers and spins. It sought the path from random guesses with the bonds half made, and by drawing the free molecules together, and followed each saddle down on both sides. Isomers of one complex are taken to interconvert freely.", "structures": "The lowest few forms of each molecule and the lowest path's saddles were relaxed in ωB97X-D3(BJ), in def2-TZVP with def2-SVP on C and H. So were that path's intermediates, and the reactants' complex and the deepest one where the potential binds them by over 34 kJ/mol, in one whole spin. That functional also gave the harmonic vibrations (by finite differences), the dipoles, the Mayer bond orders and the Hirshfeld charges, whose free atoms are spherical, spin-restricted Hartree–Fock ones.", "energies": "Single points on those structures in def2-TZVPD, with no counterpoise correction. ωB97M-V is the main method, and each molecule has the spin that is lowest in it. Open shells are unrestricted, and so is a singlet saddle, pair's complex or molecule with a partly filled d shell, where ωB97X-D3(BJ) finds that lower. Those states were tested for stability only in that functional, from which the others start. The d⁰ molecules of Cr, Ru and Os were tested too, unless a doubt says otherwise, but are taken as open shells only where all four functionals prefer that by 8 kJ/mol or more, since exact exchange favours it. Other singlet molecules are restricted and untested. r²SCAN has no exact exchange, and usually puts barriers too low. Spin–orbit coupling is left out, but for the levels of free O, OH and halogen atoms, which are from separate first-order PBE0 runs in our DFT code.", "CCSD(T)": "On restricted Hartree–Fock orbitals with a frozen core, in def2-TZVPP, plus MP2's change on going to def2-QZVPP. It isn't extrapolated to a complete basis. Transition metals' outer s and p shells, and the d shells of Ga to Br and In to I, are correlated in these valence bases with no counterpoise correction, which overbinds their saddles and complexes (by up to 26 kJ/mol, or 39%, in a few tests in MP2).", "thermal_terms": "Ideal gases at 1 bar, of rigid rotors with unscaled harmonic vibrations, each in one conformer. The entropy of modes under about 100 cm⁻¹ is damped by Grimme's formula. All the methods share these terms.", "rates": "Transition-state theory from the free reactants over each saddle, with Eckart's tunnelling. That is in series with their meeting, as hard spheres 5 Å across, and with the products' parting, by detailed balance with such a meeting (or for a single product, with its falling apart at kT/h). They're forward rates, in the limit of high pressure, with any complex in a steady state. An error of 10 kJ/mol changes one eightfold at 300 °C. The shared entropies' error can be tenfold too, and isn't in the spread."}, "known_errors": ["Against measurements on small molecules, ωB97M-V missed three of our five marks. Its reaction enthalpies are off by 7 kJ/mol on average (8%) in 27 cases with no transition metal, which passed, and by 20 (24%) in 14 with one, which missed. Its 16 rates of abstraction are off threefold on average, which passed. Its 12 other rates are off twentyfold, and their changes between like cases by 106%, which missed. The worst are its only two of transition metals: Ti(NMe2)4 with NH3 is ten million times too slow, for no known reason, and Fe(CO)4 with H2, which changes spin, 20,000 times too fast. Its 20 activation energies are off by 7 kJ/mol (42%), which missed. In that order CCSD(T), which lacks that Ti case, is off by 6%, 16%, elevenfold, eightfold and 21%. Four more cases have no calculated rate. Nearly all the rates are of silanes and germanes, and none is of Mo, W, Ru, Rh or Ir, nor of an exchange between centres, a silylation, an addition to an oxo or a transfer of O.", "In 47 random cases with a rate, most of them small, a separate search from other random starts gave one over ten times higher in 1 (2%), by 300,000 times, and over ten times lower in 2.", "DFT refines only the potential's lowest saddle for a stage, unless that fails. "], "molecules": {"TaBr5": {"spin": "singlet", "reacting_bonds": ["Ta–Br 2.46 Å, order 1.15"], "charges_e": ["Ta +0.48"], "dipole_D": 0.01, "symmetry_number": 6}, "GeH4": {"spin": "singlet", "reacting_bonds": ["Ge–H 1.53 Å, order 0.96"], "charges_e": ["Ge +0.24"], "dipole_D": 0.0, "symmetry_number": 12}, "TaHBr4": {"spin": "singlet", "reacting_bonds": ["Ta–H 1.72 Å, order 0.95"], "charges_e": ["Ta +0.47"], "dipole_D": 0.52, "symmetry_number": 2}, "GeH3Br": {"spin": "singlet", "reacting_bonds": ["Ge–Br 2.30 Å, order 1.01"], "charges_e": ["Ge +0.30"], "dipole_D": 1.96, "symmetry_number": 3}}, "reaction_enthalpy_at_298_K_kJ_mol": {"ωB97M-V": 34.1, "PW6B95-D3(BJ)": 44.4, "PBE0-D3(BJ)": 40.2, "r²SCAN-D4": 45.9, "CCSD(T)": 43.8, "range": "11.8 kJ/mol, 28% of their mean size", "signs": "agree"}, "of_which_zero_point_kJ_mol": 3.7, "reaction_entropy_at_298_K_J_mol_K": 29.7, "ωB97M-V_reaction_free_energy_at_1_bar_kJ_mol": {"100 °C": 22.9, "200 °C": 19.7, "300 °C": 16.4, "400 °C": 13.2}, "paths": [{"whole_spin": "singlet", "tries": 192, "path": "The lowest found. A lower one may exist.", "stages": [{"saddle_between": "the reactants' complex and the products' complex, by descents in DFT", "imaginary_mode_cm-1": "236i", "enthalpy_over_the_free_reactants_at_298_K_kJ_mol": {"ωB97M-V": 78.1, "PW6B95-D3(BJ)": 73.2, "PBE0-D3(BJ)": 72.7, "r²SCAN-D4": 83.7, "range": "11.0 kJ/mol, 14% of their mean size", "signs": "agree"}, "of_which_zero_point_kJ_mol": 5.8, "entropy_at_298_K_J_mol_K": -141.0, "parting": ["Ta–Br 2.66 Å, order 0.65", "Ge–H 1.82 Å, order 0.32"], "forming": ["Ta–H 1.82 Å, order 0.55", "Ge–Br 2.60 Å, order 0.51"], "other_bonds_between_the_two": ["Ta–Ge 3.33 Å, order 0.16"], "charge_on_the_first_reactants_atoms_e": -0.08, "structure_Å": "Ta 0.00 0.00 0.00; Br -0.05 2.14 1.11; Br -0.01 -2.56 -0.75; Br -2.45 -0.24 0.20; Br 2.37 -0.33 0.53; Br 0.16 0.50 -2.37; Ge -0.61 -2.76 1.77; H 0.77 -3.10 2.31; H -0.09 -1.03 1.49; H -1.41 -3.99 1.31; H -1.53 -2.02 2.77"}], "lowest_complexes_found": [{"what": "the products' complex", "enthalpy_over_the_free_reactants_at_298_K_kJ_mol": {"ωB97M-V": 11.2, "PW6B95-D3(BJ)": 17.5, "PBE0-D3(BJ)": 17.6, "r²SCAN-D4": 31.1, "range": "19.9 kJ/mol, 103% of their mean size", "signs": "agree"}, "entropy_at_298_K_J_mol_K": -132.9, "parting": ["Ta–Br 2.86 Å, order 0.40", "Ge–H 2.62 Å, order 0.03"], "forming": ["Ta–H 1.74 Å, order 0.90", "Ge–Br 2.34 Å, order 0.87"], "charge_on_the_first_reactants_atoms_e": -0.11}]}], "rates": {"°C": [100, 200, 300, 400], "log10_rate_constant_cm3_per_molecule_and_s": {"ωB97M-V": [-24.8, -22.3, -20.7, -19.6], "PW6B95-D3(BJ)": [-24.1, -21.8, -20.3, -19.2], "PBE0-D3(BJ)": [-24.0, -21.8, -20.2, -19.2], "r²SCAN-D4": [-25.5, -23.0, -21.2, -20.0], "range": [1.5, 1.2, 1.0, 0.8]}, "ωB97M-V_log10_chance_per_collision": [-15.2, -12.8, -11.3, -10.1], "ωB97M-V_limited_at_300_°C_by": "a saddle", "ωB97M-V_tunnelling_factor_at_the_highest_saddle": [1.0, 1.0, 1.0, 1.0]}, "run_times": ["search over shapes, conformers and spins, with the learned potential OrbMol-v2, 4 runs (5 to 6 atoms): 10 to 25 s each on 4 vCPUs (AMD EPYC, Intel Xeon).", "ωB97X-D3(BJ) relaxations and vibrations, and single points in four functionals, in PySCF, 2 runs (6 atoms): 645 to 1,615 s each on 8 vCPUs (AMD EPYC).", "ωB97X-D3(BJ) relaxations and vibrations, and single points in four functionals, in PySCF, 2 runs (5 atoms): 24 to 64 s each on 4 vCPUs (AMD EPYC).", "search for a reaction's path, with the learned potential OrbMol-v2, 2 runs (11 atoms): 255 to 352 s each on 16 vCPUs (AMD EPYC).", "ωB97X-D3(BJ) saddle search and vibrations, and single points in four functionals, in PySCF (11 atoms): 6,518 s on 16 vCPUs (Intel Xeon).", "ωB97X-D3(BJ) relaxation of a complex, its vibrations, and single points in four functionals, in PySCF (11 atoms): 3,732 s on 16 vCPUs (AMD EPYC).", "CCSD(T) in a triple-zeta basis, and MP2 in that and a quadruple-zeta one, in PySCF (6 atoms): 2,667 s on 32 vCPUs (AMD EPYC).", "CCSD(T) in a triple-zeta basis, and MP2 in that and a quadruple-zeta one, in PySCF, 2 runs (5 atoms): 44 to 83 s each on 4 vCPUs (AMD EPYC, Intel Xeon).", "CCSD(T) in a triple-zeta basis, and MP2 in that and a quadruple-zeta one, in PySCF (6 atoms): 1,261 s on 16 vCPUs (AMD EPYC)."]}